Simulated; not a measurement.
{"subject": "Segregation of Sn to the Σ3 (112)[1-10] symmetric tilt boundary of W (bcc)", "series": ["Guests at the Σ3 (112)[1-10] symmetric tilt boundary of W (bcc), in which the guest changes", "Sn at the grain boundaries of W (bcc), in which the boundary changes", "Sn at the Σ3 (112)[1-10] symmetric tilt boundary of bcc metals, in which the host changes"], "method": "Plane-wave PAW r²SCAN, at a cutoff of 330 eV, with no spin–orbit coupling, zero-point energy or entropy. The periodic cell has 120 sites and one guest for every 0.74 nm² of the boundary, 9.0 Å from its images. Its size is fixed, and its second boundary, whose atoms are held, is 13.0 Å away. The learned potential PET-MAD proposed forms at the boundary from 18 starts. r²SCAN relaxed 3 of those forms, mostly the likeliest to be lowest. The perfect crystal, in a cell of 128 sites, was searched likewise. The starts had the guest both on sites and in holes, and an atom that it replaces goes to the perfect crystal. A guest beside a vacancy wasn't tried, and a large one may lie lower there. Relaxations ran to 0.015 eV/Å, looser than the program's default, on 6 k-points with a Gaussian smearing of 0.25 eV. Each energy is a single point on 30 k-points, at a smearing of 0.15 eV, with a search for lower electronic states, extrapolated to no smearing. In those the program solves a few k-points and interpolates to the rest, which isn't its default, and the search's trials take a coarser mesh. The other cells' meshes are about as dense. The other methods are such single points on r²SCAN's lowest structures, scaled to their own volume of W: PBEsol (330 eV, lengths × 0.9952) and RPBE (330 eV, lengths × 1.0091). Neighbours are an element's atoms up to 1.25 times as far as its nearest. A segregation energy is a form's energy less that of the guest's lowest form in the perfect crystal, so a negative one means that the boundary binds it. Whether the guest would dissolve or precipitate isn't tested.", "known_errors": "In our tests on 14 cases in metals, twice the area moved the lowest segregation energy by 0.04 eV on average (6% of the mean size, and at most 0.20 eV), and the change in the work of separation by 0.05 eV on average (5% of the mean size, and at most 0.39 eV). Harder searches on other potentials found a form over 0.05 eV lower, in the bulk or at the boundary, in none of 40 random cases, and on the faces in 1 of 40.", "lab_check": "This sort missed its lab check, of segregation energies in metals. Differences between guests' enthalpies in one metal were off by 0.43 eV, or 139% of their measured size. The median of three of our higher-energy boundaries stood for a polycrystal. Ours is the lowest site's energy at 0 K, while a measurement is made hot, and averages over many sites.", "clean_boundary": {"method": "r²SCAN", "crystal": "bcc", "sigma": 3, "disorientation_deg": 60.0, "energy_J_m2": 0.831, "excess_volume_A": 0.09, "work_of_separation_J_m2": 6.65, "roomiest_hole_radius_A": 1.97, "roomiest_hole_radius_in_the_bulk_A": 1.77, "repeat_in_coincidence_cells": 1, "found_by": "A search of 3,727 trials on interatomic potentials, ranked by the learned PET-MAD, varied the grains' slide, the boundary's number of atoms and its repeat, at the crystal's composition. r²SCAN relaxed the lowest candidates, and this is the lowest of those that ended soundly, or the simplest that ties with it."}, "in_the_perfect_crystal": [{"form": "in place of W", "r²SCAN": {"site_without_the_guest": {"neighbours": "14 W at a mean 2.92 Å", "Voronoi_volume_A3": 15.9}, "guest_to_neighbours_A": {"W": [2.81, 2.81, 2.81, 2.81, 2.81, 2.81, 2.81, 2.81, 3.16, 3.16, 3.16, 3.16, 3.16, 3.16]}, "guest_Voronoi_volume_A3": 16.7, "largest_move_of_the_host_A": 0.06, "guest_Bader_charge_e": -0.04}}], "at_the_boundary": [{"form": "in place of W, 1.4 Å from the plane", "such_places_per_nm2": 16.26, "r²SCAN": {"site_without_the_guest": {"neighbours": "13 W at a mean 2.91 Å", "Voronoi_volume_A3": 16.2}, "guest_to_neighbours_A": {"W": [2.75, 2.79, 2.79, 2.8, 2.81, 2.85, 2.86, 2.86, 3.13, 3.15, 3.15, 3.16, 3.17]}, "guest_Voronoi_volume_A3": 17.0, "largest_move_of_the_host_A": 0.12, "guest_Bader_charge_e": -0.08, "segregation_energy_eV": -0.46}}, {"form": "in place of W, on the plane (the roomiest site)", "such_places_per_nm2": 8.13, "r²SCAN": {"site_without_the_guest": {"neighbours": "14 W at a mean 2.96 Å", "Voronoi_volume_A3": 16.5}, "guest_to_neighbours_A": {"W": [2.81, 2.81, 2.81, 2.85, 2.85, 2.85, 2.85, 2.86, 3.15, 3.15, 3.15, 3.16, 3.26, 3.26]}, "guest_Voronoi_volume_A3": 17.2, "largest_move_of_the_host_A": 0.13, "guest_Bader_charge_e": -0.04, "segregation_energy_eV": -0.29}}, {"form": "in place of W, 2.6 Å from the plane (the tightest site)", "such_places_per_nm2": 16.26, "r²SCAN": {"site_without_the_guest": {"neighbours": "14 W at a mean 2.93 Å", "Voronoi_volume_A3": 15.9}, "guest_to_neighbours_A": {"W": [2.8, 2.8, 2.81, 2.81, 2.82, 2.82, 2.82, 2.83, 3.13, 3.13, 3.15, 3.15, 3.18, 3.22]}, "guest_Voronoi_volume_A3": 16.8, "largest_move_of_the_host_A": 0.09, "guest_Bader_charge_e": -0.05, "segregation_energy_eV": -0.05}}], "lowest_form": {"segregation_energy_eV": {"r²SCAN": -0.46, "PBEsol": -0.41, "RPBE": -0.42}, "agreement": "The methods agree on the sign. In r²SCAN, PBEsol and RPBE the boundary binds the guest. They span 0.05 eV, or 11% of the largest."}, "cohesion": {"method": "The cell is parted at the weakest cut that was found for the clean boundary (others may be as weak) by 13 Å of vacuum, with a dipole correction, and relaxed. The change in the work of separation is the guest's energy on the faces less that in its lowest form at the boundary (Rice and Wang's measure), so a positive one strengthens it and a negative one embrittles it. This is ideal brittle parting, with no plasticity, and it matters only as far as the guest gathers there. r²SCAN relaxed 2 of the potential's forms on the faces.", "lab_check": "This sort passed its lab check, of the sign of a guest's effect on cohesion in metals. Most of those measurements are loose, and the size of the change is unchecked.", "with_the_guest_in_its_lowest_form_on_or_just_under_either_face": {"form": "in place of W, 0.5 Å beyond the outermost plane of a face", "r²SCAN": {"site_without_the_guest": {"neighbours": "8 W at a mean 2.82 Å"}, "guest_off_that_site_A": 0.47, "guest_to_neighbours_A": {"W": [2.82, 2.89, 2.97, 2.97, 2.98, 3.17, 3.17, 3.5]}, "largest_move_of_the_host_A": 0.12, "guest_Bader_charge_e": -0.18, "change_in_work_function_eV": -0.03, "segregation_energy_eV": -3.56}, "change_in_work_of_separation_eV_per_guest": {"r²SCAN": -3.1, "PBEsol": -3.01, "RPBE": -3.0}, "at_this_coverage": {"r²SCAN": {"J_m2": -0.67, "percent_of_the_clean_work": -10.1}}, "agreement": "The methods agree on the sign. In r²SCAN, PBEsol and RPBE it lowers the work of separation of the boundary. They span 0.10 eV, or 3% of the largest."}, "with_the_guest_left_where_that_cut_finds_it": "the same form"}, "structure": {"about": "The lowest form at the boundary, relaxed in r²SCAN, in Å, from the guest outwards. The boundary is normal to z.", "cell": [[8.963, 0.0, 0.0], [4.482, 8.233, 0.0], [0.0, 0.0, 26.052]], "atoms": "Sn 0.00 0.00 0.00; W 0.00 -0.08 2.74; W -2.29 0.90 -1.32; W 2.29 0.90 -1.32; W 0.00 -0.96 -2.63; W 0.00 2.81 -0.03; W 0.00 -2.85 -0.02; W 2.29 -1.01 1.38; W -2.29 -1.02 1.38; W 0.00 1.79 -2.57; W 2.24 1.76 1.34; W -2.24 1.76 1.34; W 2.22 -1.86 -1.28; W -2.22 -1.86 -1.28; W 0.00 2.67 2.72; W 0.00 -2.82 2.73; W 2.24 3.63 -1.30; W -2.24 3.63 -1.30; W -4.48 -0.03 -0.04; W -2.25 -0.03 -3.89; W 2.25 -0.03 -3.89; W 0.00 -3.69 -2.59; W 2.24 -3.74 1.36; W -2.25 -3.74 1.36; W 2.24 0.84 3.99; W -2.24 0.84 3.99; W 2.24 -1.91 3.99; W -2.24 -1.91 3.99; W -4.48 -0.08 2.71; W 2.23 2.72 -3.89; W -2.23 2.72 -3.89; W 4.48 2.73 -0.02; W 0.00 0.88 -5.18; W -4.48 -2.76 -0.03; W -4.48 -0.95 -2.59; W -2.25 -2.78 -3.88; W 2.25 -2.78 -3.88; W 0.00 -0.98 5.27; W 4.48 1.81 -2.60; W 0.00 -1.86 -5.18; W 0.00 1.77 5.28; W -2.24 3.58 3.99; W 2.24 3.58 3.99; W 4.48 2.67 2.71; W -4.48 -2.82 2.72; W 0.00 3.62 -5.16; W -4.48 -3.66 -2.59; W 0.00 -3.72 5.28; W 4.48 0.88 -5.18; W -2.24 -0.95 -6.47; W 2.24 -0.95 -6.47; W -2.24 -0.06 6.57; W 2.24 -0.06 6.57; W -4.48 -0.98 5.28; W 2.24 1.79 -6.47; W -2.24 1.79 -6.47; W -4.48 -1.86 -5.18; W 4.48 1.76 5.27; W -2.24 2.68 6.57; W 2.24 2.68 6.57; W -2.24 -2.80 6.57; W 2.24 -2.81 6.57; W 4.48 3.62 -5.17; W 0.00 -0.05 -7.75; W -2.24 -3.70 -6.47; W 2.24 -3.70 -6.47; W -4.48 -3.72 5.28; W 0.00 0.85 7.86; W 0.00 -1.89 7.86; W 0.00 2.70 -7.76; W 0.00 -2.79 -7.76; W 0.00 3.60 7.86; W -4.48 -0.05 -7.76; W 4.48 0.85 7.86; W -4.48 -1.89 7.86; W 4.48 2.70 -7.76; W -2.24 0.88 -9.05; W 2.24 0.88 -9.05; W -4.48 -2.79 -7.75; W 2.24 -0.98 9.16; W -2.24 -0.98 9.16; W -2.24 -1.87 -9.06; W 2.24 -1.87 -9.06; W 2.24 1.77 9.16; W -2.24 1.77 9.16; W 4.48 3.60 7.86; W 2.24 3.62 -9.05; W -2.24 3.62 -9.06; W 2.24 -3.72 9.16; W -2.24 -3.72 9.16; W 0.00 -0.96 -10.31; W 0.00 -0.06 10.44; W 0.00 1.78 -10.31; W 0.00 2.68 10.44; W 0.00 -2.81 10.44; W 0.00 -3.70 -10.31; W -4.48 -0.96 -10.31; W -4.48 -0.06 10.44; W 4.48 1.78 -10.31; W 4.48 2.68 10.44; W -4.48 -2.81 10.44; W -4.48 -3.70 -10.31; W -2.24 -0.03 -11.68; W 2.24 -0.03 -11.68; W 2.24 0.87 11.74; W -2.24 0.87 11.74; W -2.24 -1.87 11.74; W 2.24 -1.87 11.74; W -2.24 2.72 -11.68; W 2.24 2.72 -11.68; W -2.24 -2.77 -11.68; W 2.24 -2.77 -11.68; W 2.24 3.62 11.74; W -2.24 3.62 11.74; W 0.00 -0.96 13.00; W 0.00 1.78 13.00; W 0.00 -3.70 13.00; W -4.48 -0.96 13.00; W 4.48 1.78 13.00; W -4.48 -3.70 13.00"}, "run_times": ["relaxations with the learned potential PET-MAD, which propose the guest's sites, 3 runs (120 to 128 atoms): 65 to 144 s each on 16 vCPUs (AMD EPYC, Intel Xeon).", "r²SCAN relaxation, 13 runs (120 to 129 atoms): 111 to 995 s each on 8 vCPUs (AMD EPYC, Intel Xeon).", "r²SCAN single point, with a search for lower electronic states, in the DFT code (128 atoms): 31 s on one H200.", "r²SCAN single point, with a search for lower electronic states, in the DFT code, 6 runs (120 to 128 atoms): 403 to 1,554 s each on 16 vCPUs (AMD EPYC, Intel Xeon, Intel Xeon 6975P-C).", "PBEsol stresses of the perfect crystal, for its lattice, in the DFT code (1 atoms): 4 s on 16 vCPUs (AMD EPYC).", "PBEsol single point, with a search for lower electronic states, in the DFT code, 2 runs (120 to 128 atoms): 125 to 209 s each on 16 vCPUs (AMD EPYC).", "PBEsol single point, with a search for lower electronic states, in the DFT code, 2 runs (120 to 128 atoms): 14 to 28 s each on one H200.", "RPBE stresses of the perfect crystal, for its lattice, in the DFT code (1 atoms): 5 s on 16 vCPUs (AMD EPYC).", "RPBE single point, with a search for lower electronic states, in the DFT code, 2 runs (120 to 128 atoms): 147 to 234 s each on 16 vCPUs (AMD EPYC, Intel Xeon).", "RPBE single point, with a search for lower electronic states, in the DFT code, 2 runs (120 to 128 atoms): 12 to 31 s each on one H200.", "PBEsol single point, with a search for lower electronic states, in the DFT code, 2 runs (120 atoms): 25 to 27 s each on one H100.", "RPBE single point, with a search for lower electronic states, in the DFT code, 2 runs (120 atoms): 21 to 31 s each on one H100.", "r²SCAN single point, with a search for lower electronic states, in the DFT code, 2 runs (120 to 121 atoms): 69 to 74 s each on one H100."]}